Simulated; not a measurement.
{"title": "Diffusion of Li through C49 TiSi₂, as an interstitial", "series": ["Guests in C49 TiSi₂, between the sites", "Li in silicides, between the sites"], "method": "Plane-wave PAW DFT in our DFT code, in a neutral periodic cell of the ideal crystal, of fixed size, at 0 K, with no zero-point energy or spin–orbit coupling. The learned potential PET-OMat-S 1.0 proposed starting structures, and gives none of the values. r²SCAN relaxed them with quicker settings: a 2×2×2 k-mesh, a smearing of 0.2 eV, coarser grids, larger cores for a host's late metals, and plane waves that fade out around 390 eV. r²SCAN's energies are single points at those structures, on a 5×5×5 mesh (interpolated from a coarser one) with that cutoff at 390 eV and a search for lower electronic and magnetic states, and are extrapolated from a smearing of 0.1 eV to none. PBEsol, RPBE and optB86b-vdW gave single points on the coarse mesh, with spin only where r²SCAN has moments and with those structures stretched to each one's own lattice, and take r²SCAN's correction for the mesh.", "search": "The potential found 11 forms and tried 64 paths between them. r²SCAN then made 13 relaxations, screened the saddles that could matter by single points, and made 12 climbing-image elastic bands, from bent starts. No saddle's vibrations were calculated. The search lets the guest push out a host atom that stays near, but adds no other defect to the ideal crystal. This is diffusion through the perfect lattice, while in a real film grain boundaries are often much faster.", "definitions": "The migration barrier is the highest saddle of the lowest path found on which the guest can travel without end, over the defect's lowest form. The highest saddle over the guest's own element is the solution energy plus the barrier. The guest comes from body-centred cubic Li. A relaxation volume is by how much the defect would swell the crystal at a fixed shape (which the bulk modulus also assumes), and directions are on the conventional cell's three axes.", "known_errors": "Interstitials' barriers in compounds haven't been checked against measurements. In tests, a final mesh 1.6 times as dense moved 9 barriers by 0.01 eV on average (0.4% of their size, and 0.03 eV at most), and 21 vacancies' formation energies by 0.03 eV on average (1.4% of their size, and 0.13 eV at most). Cells of twice the size moved 14 barriers by 0.09 eV on average (3.0% of their size, and 0.39 eV at most), and 12 vacancies' formation energies by 0.07 eV on average (2.3% of their size, and 0.29 eV at most). VASP in our DFT code's place moved 7 barriers by 0.01 eV on average (0.3% of their size, and 0.02 eV at most), and 4 vacancies' formation energies by 0.01 eV on average (0.3% of their size, and 0.02 eV at most). The search can miss a lower path or form. Of 53 routes that a test searched again, twice as hard and with other potentials, 4 ended with a saddle or a resting form over 0.1 eV lower, and 2 with one that much higher, by up to 23% of the barrier. ", "host": {"name": "C49 TiSi₂", "structure": "ZrSi₂ type (C49)", "space_group": "Cmcm (63)", "r²SCAN lattice constants, Å": [3.527, 13.514, 3.565], "r²SCAN bulk modulus, GPa": 139, "supercell": "120 sites, at least 13.2 Å from their images", "formation energy, eV per atom": {"r²SCAN": -0.55, "PBEsol": -0.67, "RPBE": -0.52, "optB86b-vdW": -0.57}, "r²SCAN mean Bader charges, e": {"Ti": 1.25, "Si": -0.62}, "r²SCAN chemical potentials, in eV from the pure elements'": {"Ti-rich (where Si vacancies cost nothing)": {"Ti": -0.25, "Si": -0.71}, "Si-rich": {"Ti": -1.66, "Si": 0.0}}}, "values": {"migration barrier, eV": {"r²SCAN": 2.19, "PBEsol": 2.24, "RPBE": 2.03, "optB86b-vdW": 2.16}, "solution energy, eV": {"r²SCAN": 2.02, "PBEsol": 2.06, "RPBE": 1.95, "optB86b-vdW": 1.94}, "highest saddle over the guest's own element, eV": {"r²SCAN": 4.21, "PBEsol": 4.3, "RPBE": 3.98, "optB86b-vdW": 4.1}, "directions": "That barrier is for travel within the (0 1 0) plane or any equivalent.", "migration barrier in all three dimensions, eV": {"r²SCAN": 2.97, "PBEsol": 2.81, "RPBE": 2.76, "optB86b-vdW": 2.74}, "agreement": "r²SCAN, PBEsol, RPBE and optB86b-vdW put the migration barrier from 2.03 to 2.24 eV, a spread of 10% of r²SCAN's value."}, "rates": {"about": "Each is log₁₀ of a rate in s⁻¹, as ν exp(−E/kT) with that functional's energy. ν is 9.4 THz, the frequency in a sine-shaped well of the limiting hop's r²SCAN height, length and mass. That leaves out the entropy and the number of equivalent hops, which can add two or more decades, and an error of 0.1 eV is 0.75 decades at 400 °C.", "one interstitial's passages over the highest saddle": {"100 °C": {"r²SCAN": -16.6, "PBEsol": -17.3, "RPBE": -14.5, "optB86b-vdW": -16.2}, "400 °C": {"r²SCAN": -3.4, "PBEsol": -3.8, "RPBE": -2.2, "optB86b-vdW": -3.2}, "800 °C": {"r²SCAN": 2.7, "PBEsol": 2.4, "RPBE": 3.4, "optB86b-vdW": 2.8}}}, "the lowest form, in r²SCAN": {"form": "The guest lies off the sites, 1.73 Å from the nearest.", "guest's nearest atoms' distances, Å": {"Si": [2.08, 2.14, 2.14, 2.16, 2.16]}, "guest's Bader charge, e": 0.76, "guest's Bader volume, Å³": 2.3, "guest's moment, μB": 0.0, "relaxation volume, Å³": 12.2, "atoms around the guest (x y z from it, Å)": "Si 0.00 2.08 0.00; Si 1.92 -0.95 0.00; Si -1.92 -0.95 0.00; Si 0.00 -0.95 1.93; Si 0.00 -0.95 -1.94; Ti 1.75 1.11 1.77; Ti 1.75 1.11 -1.77; Ti -1.75 1.11 1.77; Ti -1.75 1.11 -1.77; Ti 0.00 -2.85 0.00"}, "the highest saddle, in r²SCAN": {"on a hop in which": "the guest moves 1.91 Å and an atom of Si moves 1.82 Å", "guest's nearest atoms' distances, Å": {"Si": [2.15, 2.19, 2.27, 2.32, 2.64], "Ti": [2.49, 2.58, 2.76]}, "guest's moment, μB": 0.0, "relaxation volume, Å³": 18.1, "atoms around the guest (x y z from it, Å)": "Si -1.85 0.69 0.85; Si 1.39 1.32 -1.06; Si 0.10 -2.13 0.78; Si 2.01 0.58 1.01; Ti -1.76 -1.45 -1.00; Ti 1.94 -1.36 -1.01; Si 0.08 0.63 2.57; Ti 0.14 2.64 0.80; Si -1.57 0.59 -2.68; Si 0.09 -1.89 -2.75; Ti -1.67 -1.36 2.56; Ti 1.86 -1.38 2.58"}, "path": {"about": "Energies here are r²SCAN's with the quicker settings, over form A, which is the lowest with the final ones. These hops can be repeated without end, and each round advances the guest by 3.57 Å along [0 0 1] on average.", "forms": {"A": {"energy, eV": 0.0, "form": "The guest lies off the sites, 1.73 Å from the nearest."}, "B": {"energy, eV": 1.5, "form": "The guest is on a site of Si, 0.33 Å from its centre. An atom of Si lies off the sites, 2.17 Å from the guest."}}, "hops": [{"from": "A", "to": "B", "in which": "the guest moves 1.91 Å and an atom of Si moves 1.82 Å", "top, eV": 2.17}, {"from": "B", "to": "A", "in which": "the guest moves 1.91 Å and an atom of Si moves 1.82 Å", "top, eV": 2.17}]}, "run_times": ["r²SCAN relaxation of the perfect supercell, in our DFT code (120 atoms): 64 s on 16 vCPUs (AMD EPYC).", "r²SCAN single points at the full cutoff, on the fine mesh with a search for lower electronic states, and on the coarse mesh, in our DFT code, 6 runs (120 to 121 atoms): 26 to 57 s each on one H100.", "single points in PBEsol, RPBE, optB86b-vdW, in our DFT code, 2 runs (120 to 121 atoms): 12 to 39 s each on one H100.", "relaxations of a reference crystal or molecule in each functional, in our DFT code, 8 runs (2 to 8 atoms): 5 to 69 s each on 8 vCPUs (AMD EPYC).", "a search for forms and paths with the learned potential PET-OMat-S 1.0, which only proposes structures (121 atoms): 1,898 s on 8 vCPUs (AMD EPYC).", "a stretch of the search for the lowest path, which is many r²SCAN relaxations and elastic bands, in our DFT code (121 atoms): 238 s on one H100."]}